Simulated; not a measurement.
{"material": "I4/mmm Ba₂HfS₄(001) on I4/mmm Na₄OI₂(001)", "family": "junctions of semiconductors and insulators", "design": {"substrate": "Na4OI2", "film": "Ba2HfS4", "fit": 1}, "method": "One abrupt interface between two stoichiometric slabs in vacuum, at 0 K, with the film strained to the substrate. Indices are on the axes of each space group's standard setting. Each crystal was relaxed beforehand in r²SCAN+rVV10 in VASP. The learned potential PET-MAD ranked its faces and endings, and with D3 chose the arrangement, and but for magnetic metals and some other magnets set the film's thinning and inner displacements and each slab's far face, which DFT holds as they are. r²SCAN+rVV10 in our DFT code (PAW, 480 eV, dipole correction) relaxed up to 6 Å on each side of the interface, and the same atoms of each slab alone, for up to three pairs of endings. The values are those of the pair with the highest work of separation less the cost of its two cuts, which is the potential's less what the bare slabs gain in DFT. Band edges are those of the unstrained bulk crystals in HSE06, plus any spin–orbit shift from r²SCAN in VASP, lined up by the atoms' potentials in each slab's middle, and followed to the interface along any field there.", "check_against_measurements": {"summary": "The valence offsets were compared with published measurements on 103 pairs, whatever face was measured, and the conduction offsets on 40, many of them derived from measured gaps. They were 0.91 and 0.93 eV off (root mean square). Half of the valence offsets were within 0.38 eV, but 19 missed by over 1 eV, and the worst by 3.9 eV. Sorted afterwards, those with a face that is said to be made neutral by a partly filled plane, or with a warning of a field, did no better than predicting no change, and those with a gap of over 6 eV were about 1.2 eV off. The work and the dipole are unchecked. About a fifth of the library was added after this comparison: most of its magnets, ordered alloys and semimetals, every crystal of over 24 atoms, and those with Pr, Nd or a noble gas.", "properties": {"valence offset": {"bar": "missed, with a mean error in a change of 0.92 eV, against a bar of 0.35 and 1.76 for predicting no change", "least_change_taken_as_resolved": "0.95 eV"}, "conduction offset": {"bar": "missed, with a mean error in a change of 0.70 eV, against a bar of 0.35 and 1.42 for predicting no change", "least_change_taken_as_resolved": "0.95 eV"}}}, "known_limit": "Our DFT code often warns that a k-mesh, which is shifted off Γ, lacks the crystal's symmetry. For 107 bulk crystals with that warning, the HSE06 gaps were within 0.1 eV of VASP's. Its effect on the slabs is untested.", "warnings": ["Nothing tests how far the two crystals would react in time, or whether this interface could be grown. Other faces, endings or oxygen contents can give very different values."], "substrate": {"formula": "Na4OI2", "space_group": "I4/mmm", "lattice_lengths_A": [4.601, 4.601, 15.753], "face": "(001)", "cells_in_the_ending": 1, "outer_planes_before_relaxing": "NaI, Na₂O at 2.4 Å", "on_the_relaxed_bare_face": "each element's outermost atom lies at a depth of 0.0 Å for I, 0.2 Å for Na and 2.4 Å for O", "hse06_gap_eV": 3.72, "r2scan_rvv10_gap_without_spin_orbit_coupling_eV": 3.06, "spin_orbit_coupling_included": true, "bare_ionisation_energy_eV": 5.35, "bare_electron_affinity_eV": 1.63}, "film": {"formula": "Ba2HfS4", "space_group": "I4/mmm", "lattice_lengths_A": [4.922, 4.922, 15.737], "face": "(001)", "cells_in_the_ending": 1, "outer_planes_before_relaxing": "S, Ba at 0.3 Å, HfS₂ at 2.6 Å", "on_the_relaxed_bare_face": "each element's outermost atom lies at a depth of 0.0 Å for S, 0.4 Å for Ba and 2.5 Å for Hf", "note": "The lattice lengths are the unstrained crystal's, and the bare levels the strained film's.", "hse06_gap_eV": 1.62, "r2scan_rvv10_gap_without_spin_orbit_coupling_eV": 1.15, "spin_orbit_coupling_included": true, "bare_ionisation_energy_eV": 5.03, "bare_electron_affinity_eV": 3.41}, "fit": "4 cells of Ba₂HfS₄(001) on 5 of Na₄OI₂(001), with [100] along [2-10], in 105.9 Å² and 189 atoms; the film is strained by +4.5% and +4.5% in the plane and −2.2% along its normal", "values": {"valence_offset_eV": 0.2, "conduction_offset_eV": -1.9, "work_of_separation_J_per_m2": 0.25, "shortest_distance_across_A": 3.09, "interface_dipole_eV": -0.12, "alignment": "straddling (type I), with the lower conduction edge in Ba₂HfS₄ and the higher valence edge in Ba₂HfS₄"}, "standard_errors": {}, "definitions": {"valence_offset_eV": "The film's valence edge less the substrate's.", "conduction_offset_eV": "The film's conduction edge less the substrate's.", "work_of_separation_J_per_m2": "The energy to part the interface into two relaxed slabs, with the film still strained.", "shortest_distance_across_A": "The shortest distance between an atom of the substrate and one of the film.", "interface_dipole_eV": "How far joining raises the film's levels against the substrate's, from where a common vacuum level puts them."}, "search": ["the learned potential PET-MAD, with D3's dispersion, relaxed 32 placings, and has a work of separation of 0.27 J/m² for this one", "Na₄OI₂ ends, before relaxing and in one cell of its face, in NaI, Na₂O at 2.4 Å", "Ba₂HfS₄ ends, before relaxing and in one cell of its face, in S, Ba at 0.3 Å, HfS₂ at 2.6 Å"], "other_endings": [], "bonding": "shortest distance across 3.09 Å (S–Na, the film's atom first); contacts within 1.17 times their covalent radii and 0.7 Å of both atoms' shortest: S–Na 1.9 per nm² at 3.09–3.11 Å, Ba–I 4.7 per nm² at 3.47–4.03 Å, Ba–Na 0.9 per nm² at 3.70 Å", "structure": {"cell_A": [[4.601, 9.203, 0.0], [-9.203, 4.601, 0.0], [0.0, 0.0, 57.6]], "symbols": "I Na Na Na O Na I I Na Na Na O Na I I Na Na Na O Na I I Na Na Na O Na I I Na Na Na O Na I I Na Na Na O Na I I Na Na Na O Na I I Na Na Na O Na I I Na Na Na O Na I I Na Na Na O Na I I Na Na Na O Na I I Na Na Na O Na I I Na Na Na O Na I I Na Na Na O Na I I Na Na Na O Na I S Ba Hf S S Ba S S Ba Hf S S Ba S S Ba Hf S S Ba S S Ba Hf S S Ba S S Ba Hf S S Ba S S Ba Hf S S Ba S S Ba Hf S S Ba S S Ba Hf S S Ba S S Ba Hf S S Ba S S Ba Hf S S Ba S S Ba Hf S S Ba S S Ba Hf S S Ba S", "substrate_atoms": 105, "positions_from_the_learned_potential_A": [[-2.3, 6.9, 6.89], [-4.6, 4.6, 7.09], [-2.29, 4.61, 9.32], [-4.61, 6.9, 9.32], [-4.6, 4.6, 9.33], [-4.6, 4.6, 11.57], [-2.3, 6.9, 11.72], [-4.6, 4.6, 14.79], [-2.3, 6.9, 14.94], [-4.6, 6.9, 17.19], [-2.3, 4.6, 17.19], [-2.3, 6.9, 17.19], [-2.3, 6.9, 19.45], [-4.6, 4.6, 19.6], [-2.3, 6.9, 22.67], [-4.6, 4.6, 22.81], [-2.29, 4.59, 25.15], [-4.59, 6.86, 25.06], [-4.64, 4.59, 25.08], [-0.06, 9.18, 27.12], [-2.14, 6.76, 27.43], [-2.3, 11.5, 6.89], [-4.6, 9.2, 7.09], [-2.29, 9.21, 9.32], [-4.61, 11.5, 9.32], [-4.6, 9.21, 9.33], [-4.6, 9.2, 11.57], [-2.3, 11.5, 11.72], [-4.6, 9.2, 14.79], [-2.3, 11.5, 14.94], [-4.6, 11.5, 17.19], [-2.3, 9.2, 17.19], [-2.3, 11.5, 17.19], [-2.3, 11.5, 19.45], [-4.6, 9.2, 19.6], [-2.3, 11.5, 22.67], [-4.6, 9.2, 22.81], [-2.32, 9.19, 25.01], [-4.62, 11.51, 25.14], [-4.59, 9.16, 25.09], [-4.78, 4.47, 27.42], [-2.42, 11.37, 27.41], [-6.9, 6.9, 6.89], [-4.6, 13.8, 7.09], [-6.9, 4.61, 9.32], [-0.01, 2.3, 9.32], [-9.2, 4.6, 9.33], [0.0, 0.0, 11.57], [-6.9, 6.9, 11.72], [0.0, 0.0, 14.79], [-6.9, 6.9, 14.94], [0.0, 2.3, 17.19], [-6.9, 4.6, 17.19], [-6.9, 6.9, 17.19], [-6.9, 6.9, 19.45], [0.0, 0.0, 19.6], [-6.9, 6.9, 22.67], [0.0, 0.0, 22.81], [-6.93, 4.58, 25.07], [-0.01, 2.34, 25.05], [-0.01, 0.05, 25.08], [-4.47, 9.01, 27.42], [-6.88, 6.89, 27.35], [2.3, 6.9, 6.89], [0.0, 4.6, 7.09], [-6.9, 9.21, 9.32], [-0.01, 6.9, 9.32], [0.0, 4.6, 9.33], [0.0, 4.6, 11.57], [2.3, 6.9, 11.72], [0.0, 4.6, 14.79], [2.3, 6.9, 14.94], [-0.0, 6.9, 17.19], [2.3, 4.6, 17.19], [2.3, 6.9, 17.19], [2.3, 6.9, 19.45], [0.0, 4.6, 19.6], [2.3, 6.9, 22.67], [0.0, 4.6, 22.81], [-6.86, 9.2, 25.05], [0.01, 6.89, 25.02], [0.05, 4.61, 25.08], [-0.13, 0.23, 27.4], [2.4, 7.1, 27.4], [-2.3, 2.3, 6.89], [0.0, 9.2, 7.09], [2.31, 9.21, 9.32], [-0.01, 11.5, 9.32], [0.0, 9.21, 9.33], [0.0, 9.2, 11.57], [-2.3, 2.3, 11.72], [0.0, 9.2, 14.79], [-2.3, 2.3, 14.94], [0.0, 11.5, 17.19], [2.3, 9.2, 17.19], [-2.3, 2.3, 17.19], [-2.3, 2.3, 19.45], [0.0, 9.2, 19.6], [-2.3, 2.3, 22.67], [0.0, 9.2, 22.81], [2.3, 9.22, 25.03], [-0.03, 11.51, 25.02], [-0.02, 9.2, 24.98], [0.25, 4.73, 27.41], [-2.5, 2.36, 27.38], [-3.36, 8.11, 50.71], [-6.79, 6.98, 50.23], [-3.35, 8.13, 48.24], [-5.65, 9.28, 48.2], [-4.5, 5.82, 48.19], [-6.81, 6.97, 46.05], [-3.35, 8.12, 45.68], [-6.8, 6.97, 43.0], [-3.35, 8.12, 42.63], [-6.8, 6.97, 40.49], [-4.5, 5.82, 40.49], [-5.66, 9.27, 40.49], [-1.05, 1.22, 38.35], [-6.8, 6.97, 37.98], [-3.35, 8.12, 35.3], [-6.8, 6.97, 34.93], [-1.0, 1.2, 32.79], [-7.91, 4.63, 32.82], [0.06, 3.49, 32.93], [-6.81, 7.03, 30.83], [-0.84, 1.03, 30.32], [-5.66, 3.51, 50.71], [-4.49, 11.58, 50.23], [-5.65, 3.53, 48.24], [-7.95, 4.67, 48.2], [-2.2, 10.42, 48.19], [-4.5, 11.57, 46.05], [-5.65, 3.52, 45.68], [-4.5, 11.57, 43.0], [-5.65, 3.52, 42.63], [-4.5, 11.57, 40.49], [-2.2, 10.42, 40.49], [-7.96, 4.67, 40.49], [1.25, 5.82, 38.35], [-4.5, 11.57, 37.98], [-5.65, 3.52, 35.3], [-4.5, 11.57, 34.93], [1.21, 5.8, 32.77], [-5.69, 9.34, 32.94], [2.35, 8.1, 32.7], [-4.55, 11.54, 30.74], [1.06, 5.38, 30.31], [1.24, 5.81, 50.71], [-2.19, 4.68, 50.23], [1.25, 5.83, 48.24], [-1.05, 6.97, 48.2], [0.1, 3.52, 48.19], [-2.2, 4.67, 46.05], [1.25, 5.82, 45.68], [-2.2, 4.67, 43.0], [1.25, 5.82, 42.63], [-2.2, 4.67, 40.49], [0.1, 3.52, 40.49], [-1.05, 6.97, 40.49], [-5.66, 3.52, 38.35], [-2.2, 4.67, 37.98], [1.25, 5.82, 35.3], [-2.2, 4.67, 34.93], [-5.62, 3.57, 32.78], [-3.3, 2.36, 32.82], [-4.46, 5.86, 32.85], [-2.16, 4.6, 30.75], [-5.31, 3.68, 30.31], [-1.06, 1.21, 50.71], [0.11, 9.28, 50.23], [-1.05, 1.22, 48.24], [-3.35, 2.37, 48.2], [2.4, 8.12, 48.19], [0.1, 9.27, 46.05], [-1.05, 1.22, 45.68], [0.1, 9.27, 43.0], [-1.05, 1.22, 42.63], [0.1, 9.27, 40.49], [2.4, 8.12, 40.49], [-3.36, 2.37, 40.49], [-3.35, 8.12, 38.35], [0.1, 9.27, 37.98], [-1.05, 1.22, 35.3], [0.1, 9.27, 34.93], [-3.39, 8.16, 32.75], [-1.07, 7.05, 32.62], [-2.16, 10.46, 32.71], [0.21, 9.52, 30.8], [-3.78, 8.4, 30.31]], "relaxed_positions_A": [[-2.3, 6.9, 6.89], [-4.6, 4.6, 7.09], [-2.29, 4.61, 9.32], [-4.61, 6.9, 9.32], [-4.6, 4.6, 9.33], [-4.6, 4.6, 11.57], [-2.3, 6.9, 11.72], [-4.6, 4.6, 14.79], [-2.3, 6.9, 14.94], [-4.6, 6.9, 17.19], [-2.3, 4.6, 17.19], [-2.3, 6.9, 17.19], [-2.3, 6.9, 19.45], [-4.6, 4.6, 19.6], [-2.3, 6.9, 22.67], [-4.6, 4.6, 22.81], [-2.3, 4.59, 25.15], [-4.59, 6.86, 25.07], [-4.64, 4.59, 25.09], [-0.04, 9.17, 27.14], [-2.14, 6.75, 27.5], [-2.3, 11.5, 6.89], [-4.6, 9.2, 7.09], [-2.29, 9.21, 9.32], [-4.61, 11.5, 9.32], [-4.6, 9.21, 9.33], [-4.6, 9.2, 11.57], [-2.3, 11.5, 11.72], [-4.6, 9.2, 14.79], [-2.3, 11.5, 14.94], [-4.6, 11.5, 17.19], [-2.3, 9.2, 17.19], [-2.3, 11.5, 17.19], [-2.3, 11.5, 19.45], [-4.6, 9.2, 19.6], [-2.3, 11.5, 22.67], [-4.6, 9.2, 22.81], [-2.32, 9.19, 25.02], [-4.6, 11.51, 25.15], [-4.59, 9.16, 25.1], [-4.77, 4.49, 27.41], [-2.42, 11.36, 27.49], [-6.9, 6.9, 6.89], [-4.6, 13.8, 7.09], [-6.9, 4.61, 9.32], [-0.01, 2.3, 9.32], [-9.2, 4.6, 9.33], [0.0, 0.0, 11.57], [-6.9, 6.9, 11.72], [0.0, 0.0, 14.79], [-6.9, 6.9, 14.94], [0.0, 2.3, 17.19], [-6.9, 4.6, 17.19], [-6.9, 6.9, 17.19], [-6.9, 6.9, 19.45], [0.0, 0.0, 19.6], [-6.9, 6.9, 22.67], [0.0, 0.0, 22.81], [-6.93, 4.59, 25.07], [-0.01, 2.33, 25.05], [-0.01, 0.04, 25.09], [-4.49, 9.01, 27.41], [-6.89, 6.89, 27.4], [2.3, 6.9, 6.89], [0.0, 4.6, 7.09], [-6.9, 9.21, 9.32], [-0.01, 6.9, 9.32], [0.0, 4.6, 9.33], [0.0, 4.6, 11.57], [2.3, 6.9, 11.72], [0.0, 4.6, 14.79], [2.3, 6.9, 14.94], [0.0, 6.9, 17.19], [2.3, 4.6, 17.19], [2.3, 6.9, 17.19], [2.3, 6.9, 19.45], [0.0, 4.6, 19.6], [2.3, 6.9, 22.67], [0.0, 4.6, 22.81], [-6.86, 9.21, 25.06], [0.01, 6.88, 25.02], [0.05, 4.61, 25.09], [-0.11, 0.22, 27.39], [2.41, 7.09, 27.46], [-2.3, 2.3, 6.89], [0.0, 9.2, 7.09], [2.31, 9.21, 9.32], [-0.01, 11.5, 9.32], [0.0, 9.21, 9.33], [0.0, 9.2, 11.57], [-2.3, 2.3, 11.72], [0.0, 9.2, 14.79], [-2.3, 2.3, 14.94], [0.0, 11.5, 17.19], [2.3, 9.2, 17.19], [-2.3, 2.3, 17.19], [-2.3, 2.3, 19.45], [0.0, 9.2, 19.6], [-2.3, 2.3, 22.67], [0.0, 9.2, 22.81], [2.31, 9.22, 25.03], [-0.02, 11.51, 25.03], [-0.02, 9.2, 25.0], [0.23, 4.71, 27.39], [-2.48, 2.37, 27.43], [-3.36, 8.11, 50.77], [-6.79, 6.98, 50.29], [-3.35, 8.13, 48.3], [-5.65, 9.28, 48.26], [-4.5, 5.82, 48.26], [-6.8, 6.97, 46.11], [-3.35, 8.12, 45.74], [-6.8, 6.97, 43.07], [-3.35, 8.12, 42.69], [-6.8, 6.97, 40.55], [-4.5, 5.82, 40.55], [-5.66, 9.27, 40.55], [-1.05, 1.22, 38.41], [-6.8, 6.97, 38.04], [-3.35, 8.12, 35.37], [-6.8, 6.97, 35.0], [-1.01, 1.22, 32.85], [-7.91, 4.64, 32.87], [0.06, 3.49, 32.97], [-6.8, 7.04, 30.87], [-0.87, 1.04, 30.38], [-5.66, 3.51, 50.77], [-4.49, 11.58, 50.29], [-5.65, 3.53, 48.3], [-7.95, 4.67, 48.26], [-2.2, 10.42, 48.26], [-4.5, 11.57, 46.11], [-5.65, 3.52, 45.74], [-4.5, 11.57, 43.07], [-5.65, 3.52, 42.69], [-4.5, 11.57, 40.55], [-2.2, 10.42, 40.55], [-7.96, 4.67, 40.55], [1.25, 5.82, 38.41], [-4.5, 11.57, 38.04], [-5.65, 3.52, 35.37], [-4.5, 11.57, 35.0], [1.23, 5.82, 32.82], [-5.69, 9.34, 32.99], [2.35, 8.11, 32.77], [-4.59, 11.52, 30.76], [1.09, 5.39, 30.38], [1.24, 5.81, 50.77], [-2.19, 4.68, 50.29], [1.25, 5.83, 48.3], [-1.05, 6.97, 48.26], [0.1, 3.52, 48.26], [-2.2, 4.67, 46.11], [1.25, 5.82, 45.74], [-2.2, 4.67, 43.07], [1.25, 5.82, 42.69], [-2.2, 4.67, 40.55], [0.1, 3.52, 40.55], [-1.05, 6.97, 40.55], [-5.65, 3.52, 38.41], [-2.2, 4.67, 38.04], [1.25, 5.82, 35.37], [-2.2, 4.67, 35.0], [-5.63, 3.57, 32.84], [-3.3, 2.37, 32.89], [-4.46, 5.87, 32.91], [-2.16, 4.61, 30.77], [-5.29, 3.68, 30.37], [-1.06, 1.21, 50.77], [0.11, 9.28, 50.29], [-1.05, 1.23, 48.3], [-3.35, 2.37, 48.26], [2.4, 8.12, 48.26], [0.1, 9.27, 46.11], [-1.05, 1.22, 45.74], [0.1, 9.27, 43.07], [-1.05, 1.22, 42.69], [0.1, 9.27, 40.55], [2.4, 8.12, 40.55], [-3.35, 2.37, 40.55], [-3.35, 8.12, 38.41], [0.1, 9.27, 38.04], [-1.05, 1.22, 35.37], [0.1, 9.27, 35.0], [-3.37, 8.16, 32.8], [-1.07, 7.05, 32.67], [-2.16, 10.47, 32.75], [0.23, 9.55, 30.81], [-3.79, 8.38, 30.36]], "largest_force_eV_per_A": 0.044}, "notes_on_the_results": {"warnings": ["In the slab of Ba₂HfS₄, the elements' potentials have shifted from the bulk's by amounts that differ by 0.48 eV, and their mean places its edges."]}, "run_times": ["structure search with the learned potential PET-MAD and D3 (189 atoms): 300 s on 16 vCPUs (AMD EPYC).", "r²SCAN+rVV10 potentials and edges of a bulk crystal in our DFT code, 2 runs (7 atoms): 6 to 10 s each on 16 vCPUs (AMD EPYC, Intel Xeon).", "HSE06 band edges of a bulk crystal in our DFT code, 2 runs (7 atoms): 9 to 10 s each on 16 vCPUs (AMD EPYC).", "r²SCAN+rVV10 relaxation of a slab in our DFT code, 3 runs (84 to 189 atoms): 62 to 447 s each on 16 vCPUs (AMD EPYC, Intel Xeon).", "r²SCAN+rVV10 single point of a slab in our DFT code, 3 runs (84 to 189 atoms): 38 to 272 s each on 16 vCPUs (Intel Xeon)."]}